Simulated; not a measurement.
{"property": "energy of a planar fault", "host": "InSb", "host_structure": "zinc-blende", "fault": "antiphase boundary on (1 1 2)", "series": ["The antiphase boundary on (1 1 2) in zinc-blende crystals", "Planar faults in zinc-blende InSb"], "definition": "The energy is the excess over the perfect crystal, for each unit of the fault's area. The two elements change places across the boundary, so that as built like atoms bond, as many of each. The cell's two boundaries aren't equivalent, and the energy is their mean. As it relaxed, its two sides moved 0.3 Å sideways from the ideal structure's.", "method": "r²SCAN, with plane waves and PAW, in a periodic cell of 88 atoms with no vacuum, and two boundaries in its 59 Å. The learned potential PET-MAD relaxed 4 shaken starts, and 4 in cells doubled in the plane. r²SCAN relaxed the ideal structure, the potential's lowest and a shake of the best, with the atoms and the cell's third vector free. No atom was added or removed. The plane waves faded out smoothly about a cutoff of 360 eV, with Gaussian smearing of 0.01 eV, and energies are taken to zero width. It was relaxed on 6×3×1 k-points, and its energy is on 10×4×1. The DFT code's search for lower electronic states ran on each final structure, and included magnetic ones. HSE06, PBEsol and LDA repeated it as single points on r²SCAN's structures, at 300, 300 and 300 eV. The structures were scaled by 0.995 for PBEsol and 0.984 for LDA, which brings the pure host to that functional's own volume. HSE06 took the coarser mesh, and its energies add r²SCAN's change from that to the finer one. There is no spin–orbit coupling, and no vibration or temperature. Neighbours are listed out to 3.46 Å, or to 1.22 times the nearest one's distance if that is more.", "known_errors": "Boundaries of this sort haven't been checked against measurements. Cells half as long again moved 14 faults' energies by 1.2 mJ/m² (0.5%) on average, and at most by 9 (2.5%). A search with about three times the starts changed none of 19 boundaries drawn at random.", "doubts": ["Some of these results are doubtful; see the notes after them."], "fault_energy_mJ_per_m2": {"r2SCAN": 325, "HSE06": 340, "PBEsol": 273, "LDA": 282}, "agreement": "The methods agree on the sign. They span 67, or 22% of their mean size.", "at_the_fault_r2SCAN": {"energy_for_each_cell_of_the_plane_meV": 1068.7, "area_of_that_cell_ang2": 52.63, "on_the_coarser_mesh_mJ_per_m2": 311, "expansion_along_the_normal_ang": 0.055, "nearest_inequivalent_atoms": [{"element": "Sb", "height_ang": -3.37, "neighbours_ang": "1 In at 2.818, 3 In at 2.831", "bader_charge_e": -0.53}, {"element": "In", "height_ang": -3.34, "neighbours_ang": "1 Sb at 2.818, 1 Sb at 2.838, 2 Sb at 2.867", "bader_charge_e": 0.52}, {"element": "Sb", "height_ang": -2.09, "neighbours_ang": "1 In at 2.814, 2 In at 2.844, 1 In at 2.855", "bader_charge_e": -0.56}, {"element": "Sb", "height_ang": -2.02, "neighbours_ang": "1 Sb at 2.836, 1 In at 2.847, 2 In at 2.867", "bader_charge_e": -0.36}, {"element": "In", "height_ang": -2.01, "neighbours_ang": "1 In at 2.795, 2 Sb at 2.846, 1 Sb at 2.855", "bader_charge_e": 0.39}, {"element": "In", "height_ang": -1.96, "neighbours_ang": "1 Sb at 2.842, 3 Sb at 2.850", "bader_charge_e": 0.52}, {"element": "Sb", "height_ang": -0.72, "neighbours_ang": "2 Sb at 2.893, 1 In at 2.917, 1 In at 2.922", "bader_charge_e": -0.21}, {"element": "Sb", "height_ang": -0.69, "neighbours_ang": "1 Sb at 2.836, 2 In at 2.851, 1 In at 2.873", "bader_charge_e": -0.35}, {"element": "In", "height_ang": -0.63, "neighbours_ang": "2 In at 2.771, 1 Sb at 2.828, 1 Sb at 2.873", "bader_charge_e": 0.23}, {"element": "In", "height_ang": -0.61, "neighbours_ang": "1 In at 2.795, 2 Sb at 2.844, 1 Sb at 2.922", "bader_charge_e": 0.38}]}, "starts_on_the_coarser_mesh_r2SCAN": [{"start": "the ideal structure", "atoms": 88, "energy_mJ_per_m2": 310, "sideways_move_from_the_ideal_ang": 0.3, "ended": "as the one given"}, {"start": "the potential's lowest", "atoms": 88, "energy_mJ_per_m2": 310, "sideways_move_from_the_ideal_ang": 0.3}, {"start": "a shake of the best", "atoms": 88, "energy_mJ_per_m2": 310, "sideways_move_from_the_ideal_ang": 0.3}], "perfect_crystal_r2SCAN": {"space_group": "F-43m (216)", "unstrained_cell_to_which_the_indices_refer": {"a_ang": 6.555, "b_ang": 6.555, "c_ang": 6.555, "alpha": 90.0, "beta": 90.0, "gamma": 90.0}, "bulk_modulus_at_fixed_shape_and_sites_GPa": 43, "unstrained_gap_eV": 0.03, "atoms": [{"element": "In", "neighbours_ang": "4 Sb at 2.839", "bader_charge_e": 0.54}, {"element": "Sb", "neighbours_ang": "4 In at 2.839", "bader_charge_e": -0.54}]}, "structure_r2SCAN": {"space_group": "P2_1/m (11)", "cell_ang": [[4.635, 0.0, 0.0], [0.0, 11.354, 0.0], [0.0, 3.753, 58.986]], "atoms_ang": ["In 2.318 7.444 0.579", "Sb 2.318 4.606 0.596", "In 0.000 3.656 1.935", "Sb 0.000 0.818 1.934", "In 2.318 11.227 3.286", "Sb 2.318 8.390 3.248", "In 0.000 7.442 4.588", "Sb 0.000 4.603 4.599", "In 2.318 3.653 5.937", "Sb 2.318 0.815 5.965", "In 0.000 11.220 7.318", "Sb 0.000 8.384 7.256", "In 2.318 7.440 8.595", "Sb 2.318 4.599 8.601", "In 0.000 3.667 9.948", "Sb 0.000 0.823 10.004", "In 2.318 11.148 11.301", "Sb 2.318 8.329 11.276", "In 0.000 7.457 12.678", "Sb 0.000 4.603 12.602", "In 2.318 3.884 14.085", "Sb 2.318 0.964 13.973", "Sb 0.000 11.352 15.410", "In 0.000 8.432 15.298", "Sb 2.318 7.713 16.781", "In 2.318 4.859 16.705", "Sb 0.000 3.987 18.107", "In 0.000 12.523 18.082", "Sb 2.318 11.494 19.379", "In 2.318 8.649 19.435", "Sb 0.000 7.717 20.782", "In 0.000 4.876 20.788", "Sb 2.318 3.933 22.127", "In 2.318 12.451 22.065", "Sb 0.000 11.501 23.418", "In 0.000 8.664 23.446", "Sb 2.318 7.713 24.784", "In 2.318 4.874 24.795", "Sb 0.000 3.927 26.136", "In 0.000 12.443 26.097", "Sb 2.318 11.498 27.449", "In 2.318 8.660 27.448", "Sb 0.000 7.710 28.787", "In 0.000 4.872 28.804", "Sb 2.318 3.924 30.149", "In 2.318 12.440 30.124", "Sb 0.000 11.495 31.475", "In 0.000 8.658 31.450", "Sb 2.318 7.708 32.787", "In 2.318 4.870 32.818", "Sb 0.000 3.921 34.167", "In 0.000 12.437 34.149", "Sb 2.318 11.495 35.504", "In 2.318 8.656 35.448", "Sb 0.000 7.708 36.781", "In 0.000 4.872 36.836", "Sb 2.318 3.921 38.198", "In 2.318 12.436 38.181", "Sb 0.000 11.483 39.534", "In 0.000 8.635 39.443", "Sb 2.318 7.764 40.818", "In 2.318 4.946 40.844", "Sb 0.000 3.900 42.169", "In 0.000 12.407 42.221", "Sb 2.318 11.336 43.490", "In 2.318 8.463 43.558", "In 0.000 7.605 44.812", "Sb 0.000 4.733 44.879", "In 2.318 3.662 46.148", "Sb 2.318 12.169 46.201", "In 0.000 11.123 47.526", "Sb 0.000 8.305 47.551", "In 2.318 7.434 48.926", "Sb 2.318 4.586 48.836", "In 0.000 3.633 50.189", "Sb 0.000 12.148 50.172", "In 2.318 11.197 51.534", "Sb 2.318 8.361 51.588", "In 0.000 7.413 52.922", "Sb 0.000 4.574 52.865", "In 2.318 3.631 54.220", "Sb 2.318 12.148 54.202", "In 0.000 11.199 55.551", "Sb 0.000 8.361 55.582", "In 2.318 7.411 56.920", "Sb 2.318 4.574 56.894", "In 0.000 3.629 58.246", "Sb 0.000 12.145 58.221"]}, "notes_on_the_results": {"doubts": ["In HSE06 the DFT code warned of gap_may_close. That is a numerical caution on a cell with little or no gap, and not a finding.", "The two unlike boundaries charge each other, so that in r²SCAN an electron's potential energy changes by about 0.5 eV from one to the other. So the energy depends on their spacing, and no band edges are given, as the cell's aren't a lone boundary's."]}, "run_times": ["r²SCAN relaxation of the perfect crystal, in the DFT code (2 atoms): 9 s on 8 vCPUs (AMD EPYC).", "a search of a boundary's structures on the learned potential PET-MAD (88 atoms): 40 s on 16 vCPUs (AMD EPYC).", "r²SCAN relaxation of a fault, with single points of it and of the perfect crystal, in the DFT code (88 atoms): 1,549 s on 16 vCPUs (AMD EPYC).", "HSE06 single points on r²SCAN's structures, in the DFT code (88 atoms): 3,570 s on 32 vCPUs (AMD EPYC 9755).", "PBEsol search for the perfect crystal's volume, in the DFT code (2 atoms): 16 s on 8 vCPUs (Intel Xeon).", "PBEsol single points on r²SCAN's structures, in the DFT code, 2 runs (88 atoms): 206 to 627 s each on 16 vCPUs (AMD EPYC, Intel Xeon).", "LDA search for the perfect crystal's volume, in the DFT code (2 atoms): 14 s on 8 vCPUs (Intel Xeon).", "LDA single points on r²SCAN's structures, in the DFT code, 2 runs (88 atoms): 206 to 298 s each on 16 vCPUs (Intel Xeon).", "TASK single points on r²SCAN's structures, in the DFT code (88 atoms): 553 s on 32 vCPUs (AMD EPYC 9755).", "TASK single points on r²SCAN's structures, in the DFT code (88 atoms): 1,783 s on 16 vCPUs (Intel Xeon 6975P-C)."]}